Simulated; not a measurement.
{"formula": "AuGaCr4S8", "space_group": "F-43m", "property": "magnetic ground state among collinear orders", "method": {"name": "r²SCAN", "program": "dft", "known_error": "On insulators without a U in our tests, it told rightly whether a magnet has a net moment or is an antiferromagnet in 124 of 135, missed measured ordered moments by 0.4 μB on average, and gave an order to 9 of 22 that really have none. Its competing phases and elements may have used one too. Put on one zero, their energies agreed within 0.13 meV per atom in nine of ten, but about one magnetic run in fifty ended in another state."}, "notes": ["The moments are spins alone, and a site's is that within a sphere whose radius is about 0.4 of its atom's shortest bond.", "A label such as S2 counts that element's sites, in the structure's order.", "The values with spin–orbit coupling rest on a further run, with no atom moved and the spins started along c. All the others leave it out."], "caution": "Some of these results are doubtful; see the notes after them.", "values": {"magnetic_order": "antiferromagnetic", "kind_of_order_is_decided_in_this_method": true, "net_moment_μB_per_formula_unit": 0.0, "site_moments_μB": {"Cr": [2.73, -2.73], "S2": [0.1, -0.1]}, "with_spin_orbit": {"sizes_of_spin_moments_μB": {"Cr": 2.73}}, "without_it_on_the_same_k_points": {"sizes_of_spin_moments_μB": {"Cr": 2.73}}, "list_of_orders": [{"order": "the ground state's order (spins opposed in none of the Cr–Cr pairs at 3.47 Å, 2/3 at 3.66 Å and 2/3 at 6.17 Å)", "energy_meV_per_magnetic_atom": -3.4}, {"order": "parallel spins", "energy_meV_per_magnetic_atom": 0}, {"order": "spins opposed in 2/3 of the Cr–Cr pairs at 3.47 Å, none at 3.66 Å and 2/3 at 6.17 Å", "energy_meV_per_magnetic_atom": 30}, {"order": "spins opposed in half of the Cr–Cr pairs at 3.47 Å, half at 3.66 Å and half at 6.17 Å", "energy_meV_per_magnetic_atom": 32}]}, "structure": {"cell": {"a": 10.072}, "sites": [["Au", "4a", 0, 0, 0], ["Ga", "4c", 0.25, 0.25, 0.25], ["Cr", "16e", 0.6279, 0.6279, 0.6279], ["S", "16e", 0.3829, 0.3829, 0.3829], ["S", "16e", 0.8615, 0.8615, 0.8615]], "relaxed_in": "r²SCAN", "starting_structure": "a guess, made by putting other elements into another crystal's structure, and relaxing or resizing it with learned potentials"}, "ground_state": {"method": "r²SCAN", "program": "dft", "energy_above_hull_meV_per_atom": 7}, "notes_on_the_results": {"notes": ["By their coarse meshes of k-points, the list's energies can be several meV off.", "Spins are parallel out to 3.48 Å, and opposed in 2/3 of the Cr–Cr pairs at 3.64 Å. The spins form (100) layers 2.6 Å apart, two up and two down.", "This is the lowest state found from seven collinear starts. The list's distances and energies, per Cr, are from rougher runs with fewer k-points, on the structure relaxed from parallel spins. With the two compared states relaxed and with the full k-points, this state lies 4.2 meV per Cr below parallel spins. The list leaves out further states, from +35 up.", "In its magnetic order, a distortion strains the crystal by up to 0.3%, which is averaged out in the structure that is given.", "Without a U, the gap in r²SCAN of a compound with moments on an open d shell can be several times too narrow."]}}